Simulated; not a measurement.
{"subject": "Diffusion of Si in place of Ti, with one Ti vacancy, along the Σ13 (510)[001] symmetric tilt boundary of TiN (rock salt)", "series": ["Vacancies, alone or with a guest, diffusing along the Σ13 (510)[001] symmetric tilt boundary of TiN (rock salt), in which the moving element changes", "Diffusion of Si in place of Ti, with one Ti vacancy, along grain boundaries of TiN (rock salt), in which the boundary changes"], "method": "Plane-wave PAW r²SCAN, at a cutoff of 510 eV, with no spin–orbit coupling, zero-point energy, tunnelling or entropy. The periodic cell has 232 sites and one defect, 8.5 Å from its images. Its size is fixed, as are the atoms at its second boundary, 13.3 Å away. The perfect crystal's cell has 128 sites, and meshes that are about as dense. A learned potential proposed the defect's forms and the hops between them, some of several atoms at once, within about 4.5 Å of the boundary. An optimiser of ours then relaxed on r²SCAN's forces the forms that might be lowest, and the forms and saddles of the lowest routes, aiming at 0.03 eV/Å, on 4 k-points and with a Gaussian smearing of 0.25 eV. Those runs had no spin. It passed by those of the host's hops that the potential, corrected by the case's DFT results, put about 0.3 eV or more under their route's top. For some lesser hop it found only a path that stays under the route's top, and no saddle. Hops in which atoms pass from site to site in a ring round the cell were left out. Each relaxed hop was traced from end to end, in steps that move no atom by more than about 1 Å, so a short one may have no points but its ends and its top. No frequencies were calculated. Each energy is a single point on 24 k-points, with a search for lower electronic states, extrapolated from a smearing of 0.15 eV. There the program solves a few k-points and interpolates to the rest, and the search's trials take a coarser mesh. The other methods are such single points on r²SCAN's deciding structures, on 24 k-points, scaled to their own volume of TiN: PBEsol (480 eV, lengths × 0.9931) and RPBE (480 eV, lengths × 1.01). Lengths, charges and moments are r²SCAN's. A route is a chain of hops that carries Si on without end, at least partly along the named direction, and its migration barrier is its highest point over that defect's lowest form. A guest and its vacancy or extra atom travel together, within about half the cell's width, so routes on which they part are left out. Of the host's atoms only Ti was sent from site to site, so forms and routes with antisites weren't sought, though any that turned up count. They could raise or lower the barrier. Each migration barrier counts from the lowest state in its own cell, so where the boundary binds the mover it can have a higher one than the crystal and still carry more.", "known_errors": "In random cases without a gap, a second search, twice as hard and on another potential, changed the easiest direction's value by 0.03 eV on average (2% of the mean value), and by over 0.1 eV in 4 of 32, and the other direction's by 0.02 eV on average (1% of the mean value), and by over 0.1 eV in 3 of 32. In tests, mostly of metals' grain boundaries, a new search in a cell of about twice the area changed the easiest direction's value by 0.15 eV on average (8% of the mean value), and by over 0.1 eV in 7 of 12, and the other direction's by 0.13 eV on average (6% of the mean value), and by over 0.1 eV in 3 of 11. One ordered boundary or interface at 0 K isn't a real one, which is more disordered and has many routes.", "lab_check": "Too few measurements could be compared to pass or fail our migration barriers in conducting compounds. The mean error of r²SCAN was 1.56 eV for 3 loosely measured activation energies of guests in films of TiN (205% of their size, with all of ours too high). Such measurements disagree widely, and a film may have open gaps between its grains.", "clean_boundary": {"method": "r²SCAN", "crystal": "rock salt", "sigma": 13, "disorientation_deg": 22.62, "energy_J_m2": 2.165, "excess_volume_A": 1.24, "work_of_separation_J_m2": 1.45, "roomiest_hole_radius_A": 2.83, "roomiest_hole_radius_in_the_bulk_A": 1.83, "repeat_in_coincidence_cells": 1, "found_by": "A search of 475 trials on interatomic potentials, ranked by the learned PET-MAD, varied the grains' slide, the boundary's number of atoms and its repeat, at the crystal's composition. r²SCAN relaxed the lowest candidates, and this is the lowest of those that ended soundly, or the simplest that ties with it."}, "doubts": ["Some of these results are doubtful; see the notes after them."], "in_the_perfect_crystal": [{"defect": "Si in place of Ti, with one Ti vacancy", "searched": {"PET-MAD": {"starts": 20, "forms": 7, "paths": 37}, "r²SCAN": {"forms": 3, "paths": 2}}, "forms": [{"form": "A", "Si": {"neighbours_A": {"N": [1.85, 1.93, 1.97, 1.98, 1.98, 1.98]}, "next_atom_beyond_those_A": 3.0, "Voronoi_volume_A3": 7.4, "from_the_nearest_Ti_site_A": 0.01, "Bader_charge_e": 3.08}, "emptiest_Ti_site_before_it_was_emptied": {"neighbours_A": {"N": [2.12, 2.12, 2.12, 2.12, 2.12, 2.12]}, "next_atom_beyond_those_A": 2.99, "Voronoi_volume_A3": 9.5}, "nearest_atom_to_that_site_now_A": 2.16, "Si_to_that_A": 4.23, "over_the_lowest_form_eV": {"r²SCAN": 0.0}}, {"form": "B", "Si": {"neighbours_A": {"N": [1.86, 1.86, 1.95, 1.95, 2.11, 2.14]}, "next_atom_beyond_those_A": 2.9, "Voronoi_volume_A3": 7.7, "from_the_nearest_Ti_site_A": 0.18, "Bader_charge_e": 3.04}, "emptiest_Ti_site_before_it_was_emptied": {"neighbours_A": {"N": [2.12, 2.12, 2.12, 2.12, 2.12, 2.12]}, "next_atom_beyond_those_A": 2.99, "Voronoi_volume_A3": 9.5}, "nearest_atom_to_that_site_now_A": 2.17, "Si_to_that_A": 2.82, "over_the_lowest_form_eV": {"r²SCAN": 0.41}}], "main_hops": [{"hop": 1, "between_forms": ["B", "B"], "atoms_that_move_A": [["Ti", 2.9]], "Ti_at_the_top": {"neighbours_A": {"N": [1.83, 1.94, 2.07, 2.07]}, "next_atom_beyond_those_A": 2.4, "Voronoi_volume_A3": 10.8, "Bader_charge_e": 1.82}, "top_over_its_two_ends_eV": {"r²SCAN": [3.29, 3.29]}, "top_over_the_lowest_form_eV": {"r²SCAN": 3.7}}], "lowest_route_in_any_direction": {"hops_in_a_repeat": 5, "repeat_A": 3.0, "highest_hop": 1, "migration_barrier_eV": {"r²SCAN": 3.7, "PBEsol": 3.97, "RPBE": 3.32}}}], "at_the_boundary": [{"defect": "Si in place of Ti, with one Ti vacancy", "searched": {"PET-MAD": {"starts": 178, "forms": 198, "paths": 1146}, "r²SCAN": {"forms": 39, "paths": 28, "further_tops_looked_at": 11}}, "forms": [{"form": "A", "Si": {"height_A": 0.94, "neighbours_A": {"N": [1.8, 1.81, 1.81, 1.83, 1.94]}, "next_atom_beyond_those_A": 2.76, "Voronoi_volume_A3": 8.4, "from_the_nearest_Ti_site_A": 0.11, "Bader_charge_e": 3.13}, "emptiest_Ti_site_before_it_was_emptied": {"height_A": 0.97, "neighbours_A": {"N": [1.93, 1.99, 2.05, 2.12, 2.12]}, "next_atom_beyond_those_A": 2.8, "Voronoi_volume_A3": 11.3}, "nearest_atom_to_that_site_now_A": 1.88, "Si_to_that_A": 4.23, "over_the_lowest_form_eV": {"r²SCAN": 0.0}}, {"form": "B", "Si": {"height_A": 0.6, "neighbours_A": {"N": [1.8, 1.89]}, "next_atom_beyond_those_A": 2.78, "Voronoi_volume_A3": 19.8, "from_the_nearest_Ti_site_A": 2.5, "Bader_charge_e": 0.88}, "emptiest_Ti_site_before_it_was_emptied": {"height_A": 3.34, "neighbours_A": {"N": [2.1, 2.12, 2.12, 2.12, 2.16, 2.27]}, "next_atom_beyond_those_A": 2.8, "Voronoi_volume_A3": 9.8}, "nearest_atom_to_that_site_now_A": 2.15, "Si_to_that_A": 6.72, "over_the_lowest_form_eV": {"r²SCAN": 0.01}}, {"form": "C", "Si": {"height_A": 0.85, "neighbours_A": {"N": [1.71, 1.72, 1.81, 1.82]}, "next_atom_beyond_those_A": 2.68, "Voronoi_volume_A3": 9.2, "from_the_nearest_Ti_site_A": 0.42, "Bader_charge_e": 3.12}, "emptiest_Ti_site_before_it_was_emptied": {"height_A": 0.97, "neighbours_A": {"N": [1.93, 1.99, 2.05, 2.12, 2.12]}, "next_atom_beyond_those_A": 2.8, "Voronoi_volume_A3": 11.3}, "nearest_atom_to_that_site_now_A": 1.92, "Si_to_that_A": 2.5, "over_the_lowest_form_eV": {"r²SCAN": 0.36}}, {"form": "D", "Si": {"height_A": 0.33, "neighbours_A": {"N": [1.76, 1.8]}, "next_atom_beyond_those_A": 2.51, "Voronoi_volume_A3": 17.6, "from_the_nearest_Ti_site_A": 1.52, "Bader_charge_e": 1.25}, "emptiest_Ti_site_before_it_was_emptied": {"height_A": 0.97, "neighbours_A": {"N": [1.93, 1.99, 2.05, 2.12, 2.12]}, "next_atom_beyond_those_A": 2.8, "Voronoi_volume_A3": 11.3}, "nearest_atom_to_that_site_now_A": 1.95, "Si_to_that_A": 3.91, "over_the_lowest_form_eV": {"r²SCAN": 0.84}}, {"form": "E", "Si": {"height_A": 1.64, "neighbours_A": {"N": [1.77, 1.8, 1.8, 1.8]}, "next_atom_beyond_those_A": 2.61, "Voronoi_volume_A3": 8.5, "from_the_nearest_Ti_site_A": 0.52, "Bader_charge_e": 3.08}, "emptiest_Ti_site_before_it_was_emptied": {"height_A": 3.34, "neighbours_A": {"N": [2.1, 2.12, 2.12, 2.12, 2.16, 2.27]}, "next_atom_beyond_those_A": 2.8, "Voronoi_volume_A3": 9.8}, "nearest_atom_to_that_site_now_A": 2.14, "Si_to_that_A": 2.5, "over_the_lowest_form_eV": {"r²SCAN": 0.92}}, {"form": "F", "Si": {"height_A": 3.48, "neighbours_A": {"N": [1.84, 1.86, 1.86, 2.06, 2.11, 2.36]}, "next_atom_beyond_those_A": 2.82, "Voronoi_volume_A3": 8.0, "from_the_nearest_Ti_site_A": 0.2, "Bader_charge_e": 2.95}, "emptiest_Ti_site_before_it_was_emptied": {"height_A": 3.73, "neighbours_A": {"N": [2.11, 2.12, 2.12, 2.12, 2.13, 2.22]}, "next_atom_beyond_those_A": 2.92, "Voronoi_volume_A3": 9.7}, "nearest_atom_to_that_site_now_A": 2.13, "Si_to_that_A": 2.82, "over_the_lowest_form_eV": {"r²SCAN": 1.68}}, {"form": "G", "Si": {"height_A": 3.51, "neighbours_A": {"N": [1.82, 1.87, 1.93, 1.95, 2.01]}, "next_atom_beyond_those_A": 2.56, "Voronoi_volume_A3": 8.0, "from_the_nearest_Ti_site_A": 0.2, "Bader_charge_e": 2.97}, "emptiest_Ti_site_before_it_was_emptied": {"height_A": 1.25, "neighbours_A": {"N": [2.06, 2.1, 2.12, 2.12, 2.16, 2.37]}, "next_atom_beyond_those_A": 2.92, "Voronoi_volume_A3": 10.0}, "nearest_atom_to_that_site_now_A": 2.13, "Si_to_that_A": 3.09, "over_the_lowest_form_eV": {"r²SCAN": 2.36}}], "main_hops": [{"hop": 1, "between_forms": ["D", "D"], "atoms_that_move_A": [["Si", 3.06]], "Si_at_the_top": {"height_A": 0.73, "neighbours_A": {"N": [1.79, 1.8]}, "next_atom_beyond_those_A": 2.62, "Voronoi_volume_A3": 20.0, "Bader_charge_e": 1.09}, "top_over_its_two_ends_eV": {"r²SCAN": [1.16, 1.16]}, "top_over_the_lowest_form_eV": {"r²SCAN": 2.0}}, {"hop": 2, "between_forms": ["C", "A"], "atoms_that_move_A": [["Ti", 2.54]], "Ti_at_the_top": {"height_A": 0.3, "neighbours_A": {"N": [1.86, 1.86]}, "next_atom_beyond_those_A": 2.63, "Voronoi_volume_A3": 18.0, "Bader_charge_e": 1.44, "moment_muB": 0.92}, "top_over_its_two_ends_eV": {"r²SCAN": [1.64, 2.0]}, "top_over_the_lowest_form_eV": {"r²SCAN": 2.0}}, {"hop": 3, "between_forms": ["E", "G"], "atoms_that_move_A": [["Si", 2.58]], "Si_at_the_top": {"height_A": 2.46, "neighbours_A": {"N": [1.66, 1.68, 1.79]}, "next_atom_beyond_those_A": 2.36, "Voronoi_volume_A3": 9.3, "Bader_charge_e": 2.98, "moment_muB": 0.01}, "top_over_its_two_ends_eV": {"r²SCAN": [2.45, 1.01]}, "top_over_the_lowest_form_eV": {"r²SCAN": 3.37}}, {"hop": 4, "between_forms": ["one that isn't listed", "one that isn't listed"], "atoms_that_move_A": [["Ti", 2.78], ["N", 1.0]], "Ti_at_the_top": {"height_A": 2.74, "neighbours_A": {"N": [2.0, 2.08, 2.26, 2.28]}, "next_atom_beyond_those_A": 2.56, "Voronoi_volume_A3": 11.9, "Bader_charge_e": 1.62}, "top_over_the_lowest_form_eV": {"r²SCAN": 3.84}}, {"hop": 5, "between_forms": ["G", "F"], "atoms_that_move_A": [["Ti", 2.79]], "Ti_at_the_top": {"height_A": 2.63, "neighbours_A": {"N": [1.99, 2.01, 2.06]}, "next_atom_beyond_those_A": 2.51, "Voronoi_volume_A3": 11.8, "Bader_charge_e": 1.79}, "top_over_its_two_ends_eV": {"r²SCAN": [1.5, 2.18]}, "top_over_the_lowest_form_eV": {"r²SCAN": 3.86}}, {"hop": 6, "between_forms": ["one that isn't listed", "one that isn't listed"], "atoms_that_move_A": [["Ti", 2.79]], "Ti_at_the_top": {"height_A": 2.82, "neighbours_A": {"N": [1.89, 1.92, 2.0]}, "next_atom_beyond_those_A": 2.4, "Voronoi_volume_A3": 11.8, "Bader_charge_e": 1.8}, "top_over_the_lowest_form_eV": {"r²SCAN": 3.91}}], "lowest_route_along_[001]": {"hops_in_a_repeat": 14, "repeat_A": {"[001]": 4.23, "[1-50]": 0.0}, "highest_hop": 2, "migration_barrier_eV": {"r²SCAN": 2.0, "PBEsol": 2.44, "RPBE": 2.2}}, "lowest_route_along_[1-50]": {"hops_in_a_repeat": 29, "repeat_A": {"[001]": 0.0, "[1-50]": 10.79}, "highest_hop": 6, "migration_barrier_eV": {"r²SCAN": 3.91, "PBEsol": 4.14, "RPBE": 3.67}}}], "result": {"in the perfect crystal": {"migration_barrier_eV": {"r²SCAN": 3.7, "PBEsol": 3.97, "RPBE": 3.32}}, "along [001]": {"migration_barrier_eV": {"r²SCAN": 2.0, "PBEsol": 2.44, "RPBE": 2.2}}, "along [1-50]": {"migration_barrier_eV": {"r²SCAN": 3.91, "PBEsol": 4.14, "RPBE": 3.67}}, "segregation_energy_eV_negative_if_bound": {"r²SCAN": -1.37, "PBEsol": -1.2, "RPBE": -1.1}, "easiest_top_over_the_lowest_state_in_the_perfect_crystal_eV": {"r²SCAN": 0.63, "PBEsol": 1.24, "RPBE": 1.1}, "easiest_direction_less_the_perfect_crystal_eV": {"r²SCAN": -1.7, "PBEsol": -1.53, "RPBE": -1.12}, "agreement": "The methods agree on the sign. In r²SCAN, PBEsol and RPBE the migration barrier is lower along the boundary. They span 0.58 eV, or 34% of the largest.", "with_the_segregation_energy_counted": {"about": "That difference plus the segregation energy is the change in the activation energy of the flux that this defect carries, while it's dilute and in equilibrium with the perfect crystal. A strongly bound one soon fills its sites, and then gains less. Another defect may carry more.", "easiest_direction_less_the_perfect_crystal_eV": {"r²SCAN": -3.07, "PBEsol": -2.73, "RPBE": -2.22}, "agreement": "The methods agree on the sign. In r²SCAN, PBEsol and RPBE that flux has a lower activation energy along the boundary. They span 0.85 eV, or 28% of the largest."}, "log10_rates": {"about": "The common logarithm of (kT/h) exp(−E/kT), per second, with that migration barrier as E. The prefactor is assumed, and entropies and correlation are left out, so it may be off by a few powers of ten. It's for a defect that is already there.", "at_100_C": {"easiest direction": {"r²SCAN": -14.1, "PBEsol": -20.1, "RPBE": -16.8, "spread": 6.0}, "perfect crystal": {"r²SCAN": -37.1, "PBEsol": -40.7, "RPBE": -31.9, "spread": 8.8}}, "at_400_C": {"easiest direction": {"r²SCAN": -1.8, "PBEsol": -5.1, "RPBE": -3.3, "spread": 3.3}, "perfect crystal": {"r²SCAN": -14.6, "PBEsol": -16.6, "RPBE": -11.7, "spread": 4.9}}}}, "structures": {"of": "Si in place of Ti, with one Ti vacancy, at the boundary, relaxed in r²SCAN", "cell_A": [[8.4644, 0.0, 0.0], [4.2322, 10.79, 0.0], [0.0, 0.0, 26.5496]], "boundary_at_z_A": 13.27, "symbols": "N N N N N N N N N N N N Ti Ti Ti Ti Ti Ti Ti Ti Ti Ti Ti Ti N N N N N N N N N N N N N N N N N N N N N N N N N N N N N N N N N N N N N N N N N N N N N N N N N N N N N N N N N N N N N N N N N N N N N N N N N N N N N N N N N N N N N N N N N N N N N N N N N N N N N N N N Ti Ti Ti Ti Ti Ti Ti Ti Ti Ti Ti Ti Ti Ti Ti Ti Ti Ti Ti Ti Ti Ti Ti Ti Ti Ti Ti Ti Ti Ti Ti Ti Ti Ti Ti Ti Ti Ti Ti Ti Ti Ti Ti Ti Ti Ti Ti Ti Ti Ti Ti Ti Ti Ti Ti Ti Ti Ti Ti Ti Ti Ti Ti Ti Ti Ti Ti Ti Ti Ti Ti Ti Ti Ti Ti Ti Ti Ti Ti Ti Ti Ti Ti Ti Ti Ti Ti Ti Ti Ti Ti Ti Ti Ti Ti Ti Ti Ti Ti Ti Ti Ti Si", "lowest_form_A": [[1.06, 7.42, 0.96], [3.17, 5.31, 1.12], [1.06, 3.24, 1.57], [3.17, 3.24, 24.98], [1.06, 5.31, 25.43], [3.17, 7.42, 25.59], [5.29, 7.42, 0.96], [7.41, 5.31, 1.12], [5.29, 3.24, 1.57], [7.41, 3.24, 24.98], [5.29, 5.31, 25.43], [7.41, 7.42, 25.59], [3.17, 7.29, 0.97], [1.06, 5.28, 1.25], [3.17, 3.27, 1.74], [1.06, 3.27, 24.81], [3.17, 5.28, 25.3], [1.06, 7.29, 25.58], [7.41, 7.29, 0.97], [5.29, 5.28, 1.25], [7.41, 3.27, 1.74], [5.29, 3.27, 24.81], [7.41, 5.28, 25.3], [5.29, 7.29, 25.58], [3.18, 1.23, 2.06], [1.06, 10.01, 2.52], [3.17, 7.92, 2.94], [1.06, 5.8, 3.3], [3.17, 3.74, 3.72], [1.06, 1.67, 4.17], [3.17, 10.39, 4.61], [1.06, 8.31, 5.02], [3.18, 6.24, 5.43], [1.06, 4.17, 5.85], [3.18, 2.1, 6.28], [1.06, 0.02, 6.68], [3.17, 8.72, 7.08], [1.06, 6.65, 7.5], [3.17, 4.58, 7.91], [1.06, 2.51, 8.34], [3.18, 0.44, 8.75], [1.06, 9.16, 9.18], [3.18, 7.08, 9.62], [1.05, 5.0, 10.04], [3.17, 2.92, 10.51], [1.05, 0.82, 10.82], [3.18, 9.58, 11.3], [1.07, 7.56, 11.75], [3.18, 5.43, 12.16], [1.38, 3.42, 12.3], [3.17, 3.39, 14.12], [1.05, 5.45, 14.36], [3.18, 7.52, 14.78], [1.06, 9.55, 15.25], [3.17, 0.77, 15.71], [1.06, 2.86, 16.11], [3.17, 4.97, 16.5], [1.06, 7.04, 16.92], [3.18, 9.11, 17.37], [1.06, 0.39, 17.81], [3.17, 2.47, 18.2], [1.06, 4.55, 18.64], [3.17, 6.61, 19.05], [1.06, 8.69, 19.47], [3.17, -0.01, 19.87], [1.06, 2.07, 20.28], [3.18, 4.14, 20.7], [1.06, 6.21, 21.12], [3.18, 8.29, 21.53], [1.06, 10.37, 21.94], [3.17, 1.65, 22.38], [1.06, 3.72, 22.84], [3.17, 5.79, 23.25], [1.06, 7.91, 23.61], [3.18, 10.0, 24.03], [1.06, 1.22, 24.5], [7.41, 1.23, 2.06], [5.29, 10.01, 2.52], [7.41, 7.92, 2.94], [5.29, 5.8, 3.3], [7.41, 3.73, 3.71], [5.29, 1.67, 4.17], [7.41, 10.39, 4.62], [5.29, 8.31, 5.02], [7.41, 6.24, 5.43], [5.29, 4.17, 5.85], [7.41, 2.1, 6.25], [5.29, 0.02, 6.68], [7.41, 8.72, 7.08], [5.29, 6.65, 7.5], [7.41, 4.58, 7.93], [5.29, 2.51, 8.34], [7.41, 0.42, 8.74], [5.29, 9.16, 9.18], [7.41, 7.08, 9.62], [5.3, 5.0, 10.04], [7.41, 2.87, 10.43], [5.3, 0.82, 10.82], [7.41, 9.62, 11.31], [5.28, 7.56, 11.75], [7.41, 5.57, 12.16], [4.97, 3.42, 12.3], [7.41, 3.42, 14.18], [5.3, 5.45, 14.36], [7.41, 7.52, 14.8], [5.29, 9.55, 15.25], [7.41, 0.76, 15.72], [5.28, 2.86, 16.11], [7.41, 4.98, 16.54], [5.29, 7.04, 16.92], [7.41, 9.12, 17.37], [5.29, 0.39, 17.81], [7.41, 2.47, 18.22], [5.29, 4.55, 18.64], [7.41, 6.62, 19.05], [5.29, 8.69, 19.47], [7.41, -0.01, 19.88], [5.29, 2.07, 20.28], [7.41, 4.14, 20.71], [5.29, 6.21, 21.12], [7.41, 8.3, 21.53], [5.29, 10.37, 21.94], [7.41, 1.65, 22.39], [5.29, 3.72, 22.84], [7.41, 5.79, 23.25], [5.29, 7.91, 23.61], [7.41, 10.0, 24.02], [5.29, 1.22, 24.5], [1.06, 1.26, 2.22], [3.17, 10.06, 2.64], [1.06, 7.97, 2.88], [3.17, 5.81, 3.35], [1.06, 3.75, 3.74], [3.17, 1.69, 4.2], [1.06, 10.38, 4.63], [3.17, 8.3, 4.98], [1.06, 6.23, 5.39], [3.17, 4.17, 5.83], [1.06, 2.1, 6.23], [3.17, 0.01, 6.7], [1.06, 8.73, 7.12], [3.17, 6.66, 7.55], [1.05, 4.58, 7.96], [3.18, 2.53, 8.36], [1.06, 0.46, 8.71], [3.17, 9.12, 9.15], [1.06, 7.06, 9.59], [3.17, 5.02, 9.96], [0.96, 2.86, 10.48], [3.18, 0.76, 10.71], [1.07, 9.56, 11.12], [3.18, 7.55, 11.58], [0.97, 5.52, 12.08], [0.91, 3.48, 14.15], [3.18, 5.49, 14.49], [1.04, 7.5, 14.96], [3.18, 9.5, 15.42], [1.05, 0.71, 15.84], [3.17, 2.79, 16.01], [1.04, 4.96, 16.56], [3.17, 7.03, 16.96], [1.06, 9.09, 17.4], [3.18, 0.41, 17.83], [1.06, 2.49, 18.18], [3.18, 4.55, 18.57], [1.06, 6.63, 19.0], [3.18, 8.69, 19.42], [1.06, -0.01, 19.88], [3.17, 2.07, 20.32], [1.06, 4.13, 20.75], [3.17, 6.21, 21.16], [1.06, 8.28, 21.56], [3.17, 10.36, 21.91], [1.06, 1.67, 22.36], [3.17, 3.73, 22.8], [1.06, 5.8, 23.2], [3.17, 7.96, 23.67], [1.06, 10.06, 23.91], [3.17, 1.25, 24.34], [5.29, 1.26, 2.22], [7.41, 10.06, 2.64], [5.29, 7.97, 2.88], [7.41, 5.81, 3.36], [5.29, 3.75, 3.74], [7.41, 1.69, 4.21], [5.29, 10.38, 4.63], [7.41, 8.3, 4.98], [5.29, 6.23, 5.39], [7.41, 4.16, 5.79], [5.29, 2.1, 6.23], [7.41, 0.01, 6.68], [5.29, 8.73, 7.12], [7.41, 6.66, 7.54], [5.3, 4.58, 7.96], [7.41, 2.52, 8.3], [5.29, 0.46, 8.71], [7.41, 9.15, 9.15], [5.29, 7.06, 9.59], [7.41, 4.96, 10.1], [5.39, 2.86, 10.48], [7.41, 0.79, 10.7], [5.28, 9.56, 11.12], [7.41, 7.6, 11.56], [5.38, 5.52, 12.08], [5.44, 3.48, 14.15], [7.41, 5.51, 14.24], [5.31, 7.5, 14.96], [7.41, 9.52, 15.43], [5.3, 0.71, 15.84], [7.41, 2.78, 16.11], [5.31, 4.96, 16.56], [7.41, 7.02, 16.97], [5.29, 9.09, 17.4], [7.41, 0.4, 17.84], [5.29, 2.49, 18.18], [7.41, 4.54, 18.64], [5.29, 6.63, 19.0], [7.41, 8.7, 19.43], [5.29, -0.01, 19.88], [7.41, 2.07, 20.32], [5.28, 4.13, 20.75], [7.41, 6.21, 21.16], [5.29, 8.28, 21.56], [7.41, 10.36, 21.91], [5.29, 1.67, 22.36], [7.41, 3.74, 22.79], [5.29, 5.8, 23.2], [7.41, 7.96, 23.66], [5.29, 10.06, 23.91], [7.41, 1.25, 24.34], [3.18, 3.6, 12.33]], "top_of_the_easiest_route_A": [[1.06, 7.42, 0.96], [3.17, 5.31, 1.12], [1.06, 3.24, 1.57], [3.17, 3.24, 24.98], [1.06, 5.31, 25.43], [3.17, 7.42, 25.59], [5.29, 7.42, 0.96], [7.41, 5.31, 1.12], [5.29, 3.24, 1.57], [7.41, 3.24, 24.98], [5.29, 5.31, 25.43], [7.41, 7.42, 25.59], [3.17, 7.29, 0.97], [1.06, 5.28, 1.25], [3.17, 3.27, 1.74], [1.06, 3.27, 24.81], [3.17, 5.28, 25.3], [1.06, 7.29, 25.58], [7.41, 7.29, 0.97], [5.29, 5.28, 1.25], [7.41, 3.27, 1.74], [5.29, 3.27, 24.81], [7.41, 5.28, 25.3], [5.29, 7.29, 25.58], [3.17, 1.23, 2.07], [1.06, 10.01, 2.54], [3.17, 7.92, 2.94], [1.06, 5.8, 3.31], [3.18, 3.73, 3.72], [1.06, 1.67, 4.19], [3.17, 10.39, 4.63], [1.06, 8.31, 5.04], [3.18, 6.23, 5.44], [1.06, 4.16, 5.85], [3.18, 2.09, 6.29], [1.06, 0.01, 6.71], [3.17, 8.72, 7.1], [1.06, 6.64, 7.51], [3.18, 4.57, 7.93], [1.07, 2.5, 8.34], [3.17, 0.42, 8.78], [1.05, 9.14, 9.2], [3.17, 7.07, 9.64], [1.06, 5.0, 10.06], [3.16, 2.92, 10.55], [1.05, 0.84, 10.92], [3.15, 9.55, 11.31], [1.06, 7.52, 11.78], [3.16, 5.41, 12.18], [1.36, 3.42, 12.35], [3.26, 3.42, 14.13], [1.06, 5.56, 14.34], [3.18, 7.54, 14.76], [1.06, 9.59, 15.23], [3.17, 0.8, 15.69], [1.07, 2.86, 16.12], [3.17, 4.97, 16.47], [1.06, 7.05, 16.89], [3.18, 9.13, 17.34], [1.06, 0.41, 17.76], [3.17, 2.48, 18.19], [1.06, 4.56, 18.59], [3.17, 6.62, 19.03], [1.06, 8.7, 19.45], [3.17, 0.0, 19.85], [1.06, 2.08, 20.27], [3.17, 4.15, 20.68], [1.06, 6.22, 21.1], [3.17, 8.3, 21.51], [1.06, 10.38, 21.92], [3.18, 1.66, 22.37], [1.06, 3.72, 22.83], [3.18, 5.8, 23.24], [1.06, 7.91, 23.6], [3.18, 10.0, 24.01], [1.06, 1.22, 24.48], [7.41, 1.23, 2.06], [5.29, 10.01, 2.54], [7.41, 7.92, 2.94], [5.29, 5.8, 3.31], [7.41, 3.73, 3.72], [5.29, 1.67, 4.19], [7.4, 10.39, 4.63], [5.29, 8.31, 5.04], [7.41, 6.23, 5.45], [5.29, 4.16, 5.86], [7.4, 2.09, 6.29], [5.29, 0.01, 6.7], [7.4, 8.71, 7.1], [5.29, 6.64, 7.52], [7.41, 4.57, 7.95], [5.29, 2.5, 8.37], [7.4, 0.41, 8.77], [5.29, 9.15, 9.22], [7.41, 7.07, 9.65], [5.3, 5.0, 10.06], [7.44, 2.86, 10.58], [5.28, 0.8, 10.84], [7.4, 9.6, 11.33], [5.28, 7.55, 11.79], [7.4, 5.55, 12.19], [4.96, 3.45, 12.3], [7.32, 3.36, 14.11], [5.31, 5.46, 14.36], [7.41, 7.52, 14.77], [5.3, 9.55, 15.24], [7.39, 0.79, 15.69], [5.29, 2.87, 16.11], [7.41, 4.97, 16.47], [5.29, 7.05, 16.9], [7.41, 9.13, 17.34], [5.29, 0.41, 17.78], [7.41, 2.48, 18.19], [5.29, 4.56, 18.62], [7.41, 6.62, 19.03], [5.29, 8.7, 19.45], [7.41, -0.0, 19.85], [5.29, 2.08, 20.26], [7.41, 4.15, 20.69], [5.29, 6.22, 21.1], [7.41, 8.3, 21.51], [5.29, 10.38, 21.93], [7.41, 1.66, 22.37], [5.29, 3.72, 22.83], [7.41, 5.8, 23.24], [5.29, 7.92, 23.6], [7.41, 10.0, 24.01], [5.29, 1.22, 24.49], [1.06, 1.26, 2.23], [3.18, 10.06, 2.66], [1.06, 7.97, 2.89], [3.18, 5.8, 3.36], [1.06, 3.74, 3.76], [3.17, 1.69, 4.22], [1.06, 10.38, 4.66], [3.18, 8.29, 5.0], [1.06, 6.23, 5.41], [3.18, 4.16, 5.84], [1.06, 2.09, 6.27], [3.17, 0.01, 6.72], [1.05, 8.72, 7.14], [3.18, 6.65, 7.57], [1.04, 4.57, 7.96], [3.18, 2.51, 8.38], [1.04, 0.45, 8.77], [3.17, 9.11, 9.18], [1.06, 7.02, 9.6], [3.17, 5.01, 9.98], [1.01, 2.9, 10.39], [3.16, 0.75, 10.74], [1.05, 9.54, 11.14], [3.16, 7.53, 11.61], [0.97, 5.48, 12.23], [3.09, 5.5, 14.44], [1.05, 7.56, 14.95], [3.19, 9.53, 15.39], [1.06, 0.77, 15.76], [3.1, 2.85, 15.94], [1.04, 4.92, 16.42], [3.17, 7.03, 16.94], [1.06, 9.12, 17.38], [3.17, 0.44, 17.81], [1.06, 2.48, 18.21], [3.17, 4.55, 18.55], [1.06, 6.64, 18.97], [3.17, 8.7, 19.4], [1.06, -0.01, 19.86], [3.18, 2.08, 20.31], [1.06, 4.14, 20.74], [3.18, 6.21, 21.14], [1.06, 8.28, 21.55], [3.17, 10.36, 21.9], [1.06, 1.68, 22.33], [3.18, 3.74, 22.79], [1.06, 5.8, 23.19], [3.17, 7.96, 23.66], [1.06, 10.06, 23.89], [3.18, 1.26, 24.32], [5.29, 1.26, 2.23], [7.4, 10.06, 2.66], [5.29, 7.97, 2.89], [7.4, 5.81, 3.36], [5.29, 3.74, 3.76], [7.41, 1.68, 4.21], [5.29, 10.37, 4.65], [7.4, 8.29, 5.0], [5.29, 6.23, 5.4], [7.4, 4.15, 5.82], [5.29, 2.09, 6.25], [7.41, 0.0, 6.69], [5.29, 8.72, 7.15], [7.41, 6.65, 7.57], [5.31, 4.57, 7.99], [7.42, 2.5, 8.38], [5.29, 0.45, 8.73], [7.4, 9.14, 9.18], [5.29, 7.04, 9.61], [7.42, 4.94, 10.12], [5.39, 2.85, 10.52], [7.37, 0.73, 10.78], [5.28, 9.55, 11.18], [7.42, 7.58, 11.6], [5.38, 5.52, 12.11], [8.41, 2.37, 12.97], [5.35, 3.5, 14.15], [7.49, 5.48, 14.32], [5.3, 7.51, 14.94], [7.39, 9.54, 15.4], [5.3, 0.73, 15.82], [7.48, 2.83, 16.05], [5.31, 4.97, 16.53], [7.41, 7.02, 16.94], [5.29, 9.12, 17.38], [7.42, 0.43, 17.8], [5.28, 2.5, 18.16], [7.42, 4.55, 18.58], [5.29, 6.63, 18.97], [7.41, 8.7, 19.4], [5.29, -0.01, 19.85], [7.4, 2.08, 20.3], [5.29, 4.15, 20.72], [7.41, 6.21, 21.14], [5.29, 8.28, 21.55], [7.41, 10.36, 21.9], [5.29, 1.68, 22.34], [7.4, 3.74, 22.79], [5.29, 5.8, 23.19], [7.41, 7.96, 23.66], [5.29, 10.05, 23.89], [7.4, 1.26, 24.32], [3.14, 3.59, 12.37]]}, "notes_on_the_results": {"doubts": ["For Si in place of Ti, with one Ti vacancy, at the boundary: the final single point at its highest point along [001] is magnetic, which lowers it by 0.20 eV in r²SCAN and 0.09 eV in RPBE, and it wasn't relaxed in that state."]}, "run_times": ["search for forms and paths on the learned potential PET-MAD (231 atoms): 12,299 s on 16 vCPUs (AMD EPYC).", "r²SCAN relaxations of forms, paths and saddles in the DFT code, 20 runs (231 atoms): 20 to 187 s each on one H100.", "force constants on the learned potential PET-MAD, from which DFT's optimiser starts, 19 runs (231 atoms): 66 to 348 s each on 8 vCPUs (AMD EPYC, Intel Xeon).", "search for forms and paths on the learned potential PET-MAD, 12 runs (127 to 231 atoms): 2 to 1,230 s each on 8 vCPUs (AMD EPYC, Intel Xeon).", "r²SCAN single point, with a search for lower electronic states, in the DFT code, 13 runs (231 atoms): 76 to 139 s each on one H100.", "PBEsol stresses of the perfect crystal, for its lattice, in the DFT code (2 atoms): 5 s on 16 vCPUs (AMD EPYC).", "PBEsol single point, with a search for lower electronic states, in the DFT code, 7 runs (231 to 232 atoms): 37 to 104 s each on one H100.", "RPBE stresses of the perfect crystal, for its lattice, in the DFT code (2 atoms): 5 s on 16 vCPUs (AMD EPYC).", "RPBE single point, with a search for lower electronic states, in the DFT code, 7 runs (231 to 232 atoms): 36 to 60 s each on one H100.", "r²SCAN single point, with a search for lower electronic states, in the DFT code (232 atoms): 71 s on one H200.", "r²SCAN relaxations of forms, paths and saddles in the DFT code, 6 runs (127 atoms): 320 to 1,824 s each on 8 vCPUs (AMD EPYC).", "r²SCAN single point, with a search for lower electronic states, in the DFT code, 4 runs (127 to 128 atoms): 266 to 416 s each on 16 vCPUs (AMD EPYC).", "PBEsol single point, with a search for lower electronic states, in the DFT code, 2 runs (127 atoms): 20 to 23 s each on one H200.", "RPBE single point, with a search for lower electronic states, in the DFT code, 2 runs (127 atoms): 18 to 23 s each on one H200.", "PBEsol single point, with a search for lower electronic states, in the DFT code (128 atoms): 151 s on 16 vCPUs (AMD EPYC).", "RPBE single point, with a search for lower electronic states, in the DFT code (128 atoms): 141 s on 16 vCPUs (AMD EPYC)."]}